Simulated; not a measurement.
{"property": "local vibrational modes of a defect", "host": "4H-SiC", "formula": "SiC", "defect": "N on a site of C paired with an interstitial O", "symbol": "N_C–O_i", "charge": "+1", "space_group_of_the_host": "P6_3mc", "series": ["Local modes of an interstitial O paired with another defect, in 4H-SiC", "Local modes of N_C–O_i in 4H-SiC, by charge", "Local modes of N_C–O_i(+1) across hosts"], "method": "Every value is calculated by DFT, and not measured, in the plane-wave PAW program VASP 6.6.1, and is in the meta-GGA r²SCAN unless it's under another method's name. The cell has 96 sites, on the lattice of r²SCAN in our DFT code, with one mean-value k-point, a cutoff of 500 eV and the PAW files C_GW_new, N_GW_new, O_GW_new and Si. Its charge has a uniform background, and its forces no correction for that. Each run began with a rough one in PBEsol, from neutral atoms, whose mismatch in charge can set off a BRMIX warning there. The form and spin that it starts from were the lowest at this charge in HSE06, in a search of many sites, shapes and spins in our DFT code, on an earlier build, in which this charge is stable for some Fermi levels. That leaves out states whose carrier spreads into the host's bands. Such a search misses a lower form in about 4% of cases. r²SCAN relaxed that start, and moved each light atom (O#2 and N#1) by ±0.02 Å along three axes. The other force constants began as the perfect supercell's in r²SCAN, with guessed springs for new bonds. Those that a local mode needs were then calculated, by further moves along it, until at least 95% of it lay along calculated moves. That analysis is by our own code. To compare methods, the screened hybrid HSE06 and the GGAs PBEsol and RPBE were each set to relax the defect in that cell, and to move it there along the highest of those modes, up to three (only the highest of a degenerate set), allowing for a small change in their shape. As a check, r²SCAN did the same in a larger cell, of 160 sites. All keep that one lattice. Each method's own would change its values. There is no dispersion term, spin–orbit coupling, temperature or zero-point expansion of the lattice.", "lab_check": "For modes of heavier atoms, r²SCAN passed a check against 45 measured lines in semiconductors, with none in an oxide. It found no mode for one. Its harmonic values of the rest were 2.0% off on average and 9% at worst, and its changes between defects in one host were 8% off, with the right sign in 269 of the 270 that were over 3%. HSE06 was about 2% off, and PBEsol and RPBE 3 to 4% too low. Over both H and heavier atoms, 45 isotope shifts were 4.6% off. Most of the measured lines were read in abstracts, reviews and tables, and no mode in a gap of the host's bands was among them.", "known_error": "In 95 defects in oxides, nitrides and other crystals with wide gaps, a cell of about twice this size changed local modes by 0.5% on average and 2.6% at most, but for one that relaxed otherwise. A 2×2×2 k-mesh changed those of about 120 defects by 0.2% on average and 3% at most. Harder PAW files at 950 eV changed 115 defects' modes by 0.5% on average and 7% at most. Moving every atom changed three defects' by at most 0.2%. A mode near a band's edge can count as local in one cell and not in another, and one can be missed if it's weakly localised, above all in a gap, or if it lies mostly on a displaced neighbour. Under 1,000 cm⁻¹ HSE06's values, which come from its forces, are now and then rough. ", "definitions": "A local mode here lies outside the perfect crystal's phonon bands (over 1% above their top, or in a gap and 2.5% clear of them), and has at least 30% of its kinetic energy on the light atoms and their neighbours. The defect's other atoms may have modes of their own, which are given apart, and only where they were calculated and lie over 2% above the bands. The point group is that of the atoms within about 3 Å of the defect, to 0.05 Å. Modes that it makes degenerate are given as one, at their mean, since the cell's shape and its k-points can split them, and can lower the point group too. Wavenumbers are harmonic unless they're called anharmonic, and are for each element's commonest isotope. Whether a mode shows in infrared absorption or Raman scattering isn't calculated. A light atom's force constants and own wavenumbers are with every other atom held, along its three principal axes, and aren't lines of a spectrum. Its quartiles are those of the wavenumbers among which its kinetic energy along that axis is shared once all atoms move. Inside the host's bands these are rough, since they rest mostly on the perfect crystal's force constants, and are no sharp lines. A small v is a vacancy.", "structure_in_r²SCAN": {"shape": "One N lies on a 4-fold site of C, with 4 Si at 1.82 to 2.02 Å and 1 O at 2.25 Å. One O lies between the sites, with 1 C at 1.42 Å and 1 Si at 1.59 Å. Those two atoms are 2.25 Å apart. Of the host's other atoms, these have drawn apart: Si–C from 1.89 to 2.75 Å.", "point_group": "Cs", "atoms_Å": {"N#1": "0.000 0.000 0.000", "O#2": "-1.211 -0.703 -1.765", "C#3": "-2.099 -1.213 -2.749", "Si#4": "0.159 0.090 -1.872", "Si#5": "-0.153 1.728 0.559", "Si#6": "1.421 -0.999 0.557", "Si#7": "-1.720 -0.995 0.368", "C#8": "-1.717 2.513 -0.120", "C#9": "1.318 -2.744 -0.121"}, "largest_force_left_eV/Å": 0.005}, "electrons_in_r²SCAN": {"net_spin_μB": 0, "least_gap_within_one_spin_at_the_k_point_eV": 3.02, "energies_of_other_net_spins_above_it_unrelaxed_eV": {"2 μB": 2.98}}, "top_of_the_host's_phonon_bands_in_r²SCAN": "956 cm⁻¹, from the force constants of a perfect cell of 160 sites. Those lack the long-range field of the longest longitudinal optical waves, which may lie higher, or in a gap. Without that field a gap among the optical bands can also close, and a mode in it then isn't listed.", "local_modes": [{"r²SCAN_wavenumber_cm⁻¹": 1258, "degeneracy": 1, "lies": "32% above the host's phonon bands", "motion": "O#2 moves to and fro between C#3 and Si#4, lengthening one distance as it shortens the other: an asymmetric stretch.", "shares_of_its_kinetic_energy": {"O#2": 0.68, "C#3": 0.23, "Si#4": 0.08}, "moves_for_a_longest_of_1": {"N#1": "-0.06 -0.04 -0.12", "O#2": "0.82 0.47 0.34", "C#3": "-0.40 -0.22 -0.48", "Si#4": "-0.22 -0.13 0.04"}, "changes_of_bonds_with_those_moves": {"O#2–C#3": 1.58, "O#2–Si#4": -1.17, "N#1–Si#4": -0.18, "N#1–O#2": -0.99}, "direction_of_O#2's_move": "70° from the c axis", "isotopes_in_r²SCAN": [{"change": "¹⁸O in place of ¹⁶O at O#2", "wavenumber_cm⁻¹": 1210, "shift_cm⁻¹": -47.7}, {"change": "¹³C in place of ¹²C at C#3", "wavenumber_cm⁻¹": 1247, "shift_cm⁻¹": -10.6}], "by_method_cm⁻¹": {"r²SCAN": 1258, "HSE06": 1297, "PBEsol": 1236, "RPBE": 1225, "r²SCAN in the larger cell": 1260}, "methods'_range_as_%_of_their_mean": 5.8}, {"r²SCAN_wavenumber_cm⁻¹": 720, "degeneracy": 1, "lies": "in the gap between the host's phonon bands, from 627 to 740 cm⁻¹", "shares_of_its_kinetic_energy": {"N#1": 0.39, "C#9": 0.15, "C#8": 0.1, "Si#5": 0.07, "Si#6": 0.07}, "moves_for_a_longest_of_1": {"N#1": "0.48 -0.87 -0.05", "Si#5": "-0.06 0.29 0.07", "Si#6": "-0.21 0.20 -0.05", "C#8": "0.04 -0.53 -0.13", "C#9": "0.56 -0.35 0.16"}, "changes_of_bonds_with_those_moves": {"N#1–Si#5": 1.18, "N#1–Si#6": -1.13}, "direction_of_N#1's_move": "87° from the c axis", "isotopes_in_r²SCAN": [{"change": "¹⁵N in place of ¹⁴N at N#1", "wavenumber_cm⁻¹": 708, "shift_cm⁻¹": -11.6}], "by_method_cm⁻¹": {"r²SCAN": 720, "HSE06": 725, "PBEsol": 713, "RPBE": 716, "r²SCAN in the larger cell": 718}, "methods'_range_as_%_of_their_mean": 1.7}], "light_atoms_in_r²SCAN": [{"atom": "O#2", "neighbours_Å": {"C#3": 1.421, "Si#4": 1.587}, "angle_between_them_°": 132, "principal_axes": [{"axis": "-0.83 -0.48 -0.28", "force_constant_eV/Å²": 68.4, "own_wavenumber_cm⁻¹": 1078, "quartiles_cm⁻¹": [740, 1260, 1260]}, {"axis": "-0.24 -0.14 0.96", "force_constant_eV/Å²": 15.9, "own_wavenumber_cm⁻¹": 521, "quartiles_cm⁻¹": [290, 420, 530]}, {"axis": "-0.50 0.87 0.00", "force_constant_eV/Å²": 3.45, "own_wavenumber_cm⁻¹": 242, "quartiles_cm⁻¹": [180, 180, 200]}]}, {"atom": "N#1", "neighbours_Å": {"Si#5": 1.823, "Si#6": 1.824, "Si#4": 1.881, "Si#7": 2.021, "O#2": 2.253}, "principal_axes": [{"axis": "0.43 0.30 0.85", "force_constant_eV/Å²": 27.3, "own_wavenumber_cm⁻¹": 728, "quartiles_cm⁻¹": [730, 740, 770]}, {"axis": "-0.52 0.86 -0.04", "force_constant_eV/Å²": 25.6, "own_wavenumber_cm⁻¹": 705, "quartiles_cm⁻¹": [720, 720, 770]}, {"axis": "0.74 0.42 -0.52", "force_constant_eV/Å²": 13.8, "own_wavenumber_cm⁻¹": 518, "quartiles_cm⁻¹": [410, 520, 570]}]}], "bonds_by_method_Å": {"O#2–C#3": {"r²SCAN": 1.421, "HSE06": 1.408, "PBEsol": 1.416, "RPBE": 1.427, "r²SCAN in the larger cell": 1.422}, "mean from N#1 to Si#5, Si#6 and Si#4": {"r²SCAN": 1.843, "HSE06": 1.842, "PBEsol": 1.845, "RPBE": 1.848, "r²SCAN in the larger cell": 1.842}}, "host_crystal": {"primitive_cell_Å": ["3.0779 0.0000 0.0000", "-1.5390 2.6655 0.0000", "0.0000 0.0000 10.0772"], "supercell_matrices": {"96 sites": [[4, 2, 0], [-2, 2, 0], [1, 2, 1]]}}, "run_times": ["r²SCAN relaxation, force constants and local modes, in VASP, in the small cell (97 atoms): 2,936 s on 16 vCPUs (AMD EPYC).", "HSE06 relaxation and displacements, in VASP, in the small cell (97 atoms): 1,208 s on 32 vCPUs (AMD EPYC).", "PBEsol relaxation and displacements, in VASP, in the small cell (97 atoms): 298 s on 16 vCPUs (AMD EPYC).", "RPBE relaxation and displacements, in VASP, in the small cell (97 atoms): 231 s on 16 vCPUs (AMD EPYC).", "r²SCAN relaxation and displacements, in VASP, in the main cell (161 atoms): 1,356 s on 16 vCPUs (AMD EPYC).", "r²SCAN single point at another spin, in VASP, in the small cell (97 atoms): 96 s on 16 vCPUs (Intel Xeon)."]}